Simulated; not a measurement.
{"formula": "FrYPo2", "space_group": "P6_3/mmc", "property": "band gap", "method": {"name": "HSE06, without phonons or spin–orbit coupling, but for the values that name the coupling", "program": "dft", "known_error": "We have no test against measurement on compounds of Po or At, and in our tests on 56 of Tl, Pb or Bi, HSE06 without spin–orbit coupling missed the measured gap by 0.5 eV on average, and was usually too wide."}, "notes": ["The change that spin–orbit coupling makes to the gap is from HSE06 made self-consistent with it.", "The gap with the coupling is the one to compare with measurement.", "In our tests on 16 gaps under 4 eV, HSE06 with the coupling was 0.2 eV narrower than measured on average, and it can be 1 eV narrower in an ionic crystal.", "The remaining notes are on the crystal's structure and ground state.", "Nearly all the compounds of Fr and Po from which the hull is built are copies of like elements' compounds, so a missing competing phase is likelier than usual."], "values": {"band_gap_eV": 1.72, "gap_type": "indirect", "valence_top_at": "Γ", "conduction_bottom_at": "M", "least_direct_gap_eV": 1.88, "least_direct_gap_at": "Γ", "band_gap_with_spin_orbit_eV": 0.86, "least_direct_gap_with_spin_orbit_eV": 1.02}, "structure": {"cell": {"a": 4.605, "c": 18.395}, "sites": [["Fr", "2c", "1/3", "2/3", 0.25], ["Y", "2a", 0, 0, 0], ["Po", "4f", "1/3", "2/3", 0.5954]], "relaxed_in": "r²SCAN+rVV10", "starting_structure": "a guess, made by putting other elements into another crystal's structure, with its cell estimated from like compounds, by learned potentials and a fit to DFT's volumes"}, "ground_state": {"method": "r²SCAN+rVV10", "program": "dft", "energy_above_hull_meV_per_atom": 0, "band_gap_eV": 1.39, "band_gap_with_spin_orbit_eV": 0.62, "magnetic_order": "none"}, "run_times": {"this_property": ["HSE06 single point, 2 runs (8 atoms): 17 s (16 k-points) and 21 s (72 k-points) on 16 vCPUs (Intel Xeon).", "HSE06+SOC single point (8 atoms, 16 k-points): 3.2 min on 32 vCPUs (Intel Xeon).", "Together these used 1.9 vCPU-hours."]}}